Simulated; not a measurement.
{"material": "P-3m1 PtTe₂(0001) on C2/c Y₂SiO₅(10-1)", "family": "metals on semiconductors and insulators", "design": {"substrate": "Y2SiO5", "film": "PtTe2", "fit": 1}, "method": "One abrupt interface between two stoichiometric slabs in vacuum, at 0 K, with the film strained to the substrate. Indices are on the axes of each space group's standard setting. Each crystal was relaxed beforehand in r²SCAN+rVV10 in VASP. The learned potential PET-MAD ranked its faces and endings, and with D3 chose the arrangement, and but for magnetic metals and some other magnets set the film's thinning and inner displacements and each slab's far face, which DFT holds as they are. r²SCAN+rVV10 in our DFT code (PAW, 480 eV, dipole correction) relaxed up to 6 Å on each side of the interface, and the same atoms of each slab alone, for up to three pairs of endings. The values are those of the pair with the highest work of separation less the cost of its two cuts, which is the potential's less what the bare slabs gain in DFT. Band edges are those of the unstrained bulk crystals in HSE06, plus any spin–orbit shift from r²SCAN in VASP, lined up by the atoms' potentials in each slab's middle, and followed to the interface along any field there.", "check_against_measurements": {"summary": "The barriers were compared with published measurements on 249 pairs, whatever face was measured and with a pair's two barriers related by its measured gap, and were 0.45 eV off for electrons and 0.53 for holes (root mean square), with the largest misses on wide gaps. Their differences between two substrates under one metal beat predicting none, though for electrons only narrowly without the gaps of over 5 eV, but those between two metals on one substrate didn't: they were 0.44 eV off against 0.38, though 70% of those measured at 0.2 eV or more had the right sign. The works were compared with those of 62 pairs, mostly from liquid drops on ceramics or glass and then raised by 28% (the median by which the solid metals' calculated surface energies exceed their liquids' measured surface tensions), and were 0.76 J/m² too high on average, most of all on nitrides, SiC and diamond, and their differences were worse than predicting none (1.04 against 0.54 J/m²). The dipole is unchecked. Where two metals' barriers were calculated to differ by 0.65 eV or more, the measured difference was typically a third of that, so a ranking of metals is the calculation's, and may not hold in real contacts. The 25 electron barriers that were calculated at 0.6 eV or less, with 1.5 eV or more for holes, were 0.5 eV too low on average. About a fifth of the library was added after this comparison: most of its magnets, ordered alloys and semimetals, every crystal of over 24 atoms, and those with Pr, Nd or a noble gas. Eleven electron barriers with those metals, seven of them Cr's, were then 0.77 eV off, or 0.43 without Cr on BN, which was 2.2 eV too low. Three more were stopped unfinished.", "properties": {"electron barrier": {"bar": "missed, with an error in a change of substrate of 0.63 eV, against a bar of 0.40 and 1.31 for predicting no change", "least_change_taken_as_resolved": "0.65 eV"}, "hole barrier": {"bar": "missed, with an error in a change of substrate of 0.80 eV, against a bar of 0.40 and 1.71 for predicting no change", "least_change_taken_as_resolved": "0.8 eV"}}, "failed": {"a barrier's change between two metals on one substrate": "an error of 0.44 eV, against a bar of 0.40 and 0.38 for predicting no change", "work of separation": "an error in a change of 1.04 J/m², against a bar of 0.45 and 0.54 for predicting no change"}}, "known_limit": "Against measurements of liquid metals on crystals with a gap, this method's works of separation did worse than predicting no change. They are those of ideal, clean faces, and can be many times the measured ones, above all on diamond, SiC and nitrides. Our DFT code often warns that a k-mesh, which is shifted off Γ, lacks the crystal's symmetry. For 107 bulk crystals with that warning, the HSE06 gaps were within 0.1 eV of VASP's. Its effect on the slabs is untested.", "warnings": ["Only those faces of Y₂SiO₅ that have small cells were tried, so it may have one of lower energy.", "Nothing tests how far the two crystals would react in time, or whether this interface could be grown. Other faces, endings or oxygen contents can give very different values."], "substrate": {"formula": "Y2SiO5", "space_group": "C2/c", "lattice_lengths_A": [14.412, 6.704, 10.377], "face": "(10-1)", "cells_in_the_ending": 1, "outer_planes_before_relaxing": "O₄, Y₂ at 0.4 Å, Si₂O₂ at 1.0 Å, Y₂O₂ at 1.7 Å", "on_the_relaxed_bare_face": "each element's outermost atom lies at a depth of 0.0 Å for O, 0.7 Å for Y and 0.8 Å for Si", "hse06_gap_eV": 6.56, "r2scan_rvv10_gap_without_spin_orbit_coupling_eV": 5.42, "spin_orbit_coupling_included": true, "bare_ionisation_energy_eV": 8.19, "bare_electron_affinity_eV": 1.63}, "film": {"formula": "PtTe2", "space_group": "P-3m1", "lattice_lengths_A": [4.042, 4.042, 5.304], "face": "(0001)", "cells_in_the_ending": 1, "outer_planes_before_relaxing": "Te, Pt at 1.4 Å, Te at 2.7 Å", "on_the_relaxed_bare_face": "each element's outermost atom lies at a depth of 0.0 Å for Te and 1.4 Å for Pt", "note": "The lattice lengths are the unstrained crystal's, and the bare levels the strained film's.", "bare_work_function_eV": 4.48}, "fit": "6 cells of PtTe₂(0001) on 1 of Y₂SiO₅(10-1), with [1-100] along [010], in 83.7 Å² and 182 atoms; the film is strained by +3.0% and −4.2% in the plane and +1.8% along its normal", "values": {"electron_barrier_eV": 3.18, "hole_barrier_eV": 3.38, "work_of_separation_J_per_m2": 0.36, "shortest_distance_across_A": 2.93, "interface_dipole_eV": -0.33}, "standard_errors": {}, "definitions": {"electron_barrier_eV": "The substrate's conduction edge less the Fermi level.", "hole_barrier_eV": "The Fermi level less the substrate's valence edge.", "work_of_separation_J_per_m2": "The energy to part the interface into two relaxed slabs, with the film still strained.", "shortest_distance_across_A": "The shortest distance between an atom of the substrate and one of the film.", "interface_dipole_eV": "How far joining raises the film's levels against the substrate's, from where a common vacuum level puts them."}, "search": ["the learned potential PET-MAD, with D3's dispersion, relaxed 32 placings of 2 pairs of endings, and has a work of separation of 0.40 J/m² for this one", "Y₂SiO₅ ends, before relaxing and in one cell of its face, in O₄, Y₂ at 0.4 Å, Si₂O₂ at 1.0 Å, Y₂O₂ at 1.7 Å", "PtTe₂ ends, before relaxing and in one cell of its face, in Te, Pt at 1.4 Å, Te at 2.7 Å"], "other_endings": ["in the same DFT with Y₂SiO₅ ending in O₂, Y₂O₂ at 0.4 Å, Si₂O₂ at 1.2 Å, Y₂O₂ at 1.8 Å, which ranks 0.10 J/m² behind: electron barrier 3.76 eV, hole barrier 2.80 eV, dipole +0.11 eV and work of separation 0.38 J/m², with a bare ionisation energy of 7.17 eV for Y₂SiO₅ and Te–O nearest across (its joined cell's furthest atom, of Te, moved 0.28 Å)"], "bonding": "shortest distance across 2.93 Å (Te–O, the film's atom first); contacts within 1.17 times their covalent radii and 0.7 Å of both atoms' shortest: Te–Y 4.8 per nm² at 3.43–3.74 Å", "structure": {"cell_A": [[6.704, 0.0, 0.0], [0.0, 12.488, 0.0], [0.0, 0.0, 50.4]], "symbols": "O O O O Y Y O O Si Si Y Y O O O O O O O O Y Y Si Si O O Y Y O O O O O O O O Y Y O O Si Si Y Y O O O O O O O O Y Y Si Si O O Y Y O O O O O O O O Y Y O O Si Si Y Y O O O O O O O O Y Y Si Si O O Y Y O O O O O O O O Y Y O O Si Si Y Y O O O O O O O O Y Y Si Si O O Y Y O O O O Te Pt Te Te Pt Te Te Pt Te Te Pt Te Te Pt Te Te Pt Te Te Pt Te Te Pt Te Te Pt Te Te Pt Te Te Pt Te Te Pt Te Te Pt Te Te Pt Te Te Pt Te Te Pt Te Te Pt Te Te Pt Te", "substrate_atoms": 128, "positions_from_the_learned_potential_A": [[1.58, 6.9, 7.54], [1.78, 0.65, 7.54], [0.39, 9.42, 7.38], [2.98, 3.18, 7.4], [1.71, 4.81, 8.1], [1.65, 11.05, 8.1], [3.74, 10.59, 8.33], [6.33, 4.35, 8.33], [0.77, 8.1, 8.24], [2.59, 1.86, 8.25], [5.97, 2.32, 9.05], [4.08, 8.55, 9.05], [1.82, 8.75, 9.37], [1.52, 2.51, 9.37], [3.91, 1.32, 9.09], [6.14, 7.56, 9.07], [6.33, 0.09, 9.73], [3.73, 6.33, 9.73], [1.38, 5.3, 10.31], [1.97, 11.54, 10.31], [4.23, 11.78, 10.14], [5.83, 5.54, 10.14], [2.75, 5.92, 10.97], [0.6, 12.17, 10.97], [5.97, 3.35, 10.93], [4.09, 9.59, 10.93], [1.71, 9.34, 11.5], [1.65, 3.1, 11.5], [3.37, 4.61, 11.71], [6.68, 10.86, 11.7], [2.44, 7.16, 11.94], [0.92, 0.92, 11.94], [4.31, 12.09, 12.46], [5.74, 5.85, 12.46], [3.34, 2.12, 12.74], [0.01, 8.36, 12.74], [4.99, 9.9, 12.94], [5.06, 3.65, 12.94], [0.65, 3.32, 13.42], [2.7, 9.57, 13.42], [3.96, 0.81, 13.49], [6.09, 7.05, 13.49], [2.5, 7.41, 14.16], [0.85, 1.17, 14.16], [5.29, 1.43, 14.23], [4.77, 7.67, 14.23], [0.44, 6.56, 14.63], [2.91, 0.32, 14.63], [2.91, 5.28, 14.83], [0.44, 11.52, 14.83], [4.77, 10.41, 15.24], [5.29, 4.16, 15.24], [0.85, 4.43, 15.31], [2.5, 10.67, 15.31], [6.09, 11.03, 15.98], [3.96, 4.79, 15.98], [2.7, 8.52, 16.05], [0.65, 2.27, 16.05], [5.06, 1.94, 16.53], [4.99, 8.19, 16.53], [0.01, 9.72, 16.72], [3.34, 3.47, 16.72], [5.72, 12.25, 16.97], [4.33, 6.0, 16.97], [0.98, 4.72, 17.56], [2.37, 10.96, 17.56], [6.7, 7.25, 17.81], [3.36, 1.0, 17.81], [1.64, 2.53, 18.0], [1.71, 8.78, 18.0], [4.0, 8.45, 18.48], [6.06, 2.2, 18.48], [0.61, 5.93, 18.55], [2.74, 12.18, 18.55], [5.86, 0.05, 19.23], [4.2, 6.29, 19.23], [1.94, 6.56, 19.3], [1.41, 0.31, 19.3], [3.79, 11.69, 19.7], [6.27, 5.44, 19.7], [6.27, 10.4, 19.9], [3.79, 4.16, 19.9], [1.41, 3.05, 20.3], [1.94, 9.29, 20.3], [4.2, 9.55, 20.37], [5.86, 3.31, 20.37], [2.74, 3.67, 21.05], [0.61, 9.91, 21.05], [6.06, 1.16, 21.12], [4.0, 7.4, 21.12], [1.71, 7.07, 21.6], [1.64, 0.82, 21.6], [3.37, 2.36, 21.78], [6.7, 8.59, 21.78], [2.38, 4.89, 22.04], [0.95, 11.11, 22.08], [4.33, 9.81, 22.6], [5.76, 3.59, 22.62], [3.36, 12.36, 22.74], [0.1, 6.09, 23.0], [5.0, 7.61, 23.03], [5.06, 1.4, 23.04], [0.73, 1.07, 23.62], [2.64, 7.42, 23.57], [3.9, 11.05, 23.53], [6.08, 4.77, 23.67], [2.37, 5.22, 24.31], [0.75, 11.36, 24.38], [5.21, 11.71, 24.29], [4.72, 5.45, 24.28], [0.36, 4.27, 24.87], [2.85, 10.6, 24.68], [2.9, 3.15, 24.94], [0.47, 9.34, 25.44], [4.8, 8.17, 25.18], [5.29, 1.92, 25.27], [0.93, 2.04, 25.52], [2.55, 8.43, 25.46], [5.82, 8.9, 26.26], [4.02, 2.66, 26.02], [2.79, 6.37, 26.17], [0.36, 0.02, 26.21], [4.95, 12.29, 26.47], [4.86, 5.98, 26.52], [6.13, 7.67, 27.26], [3.25, 1.39, 26.72], [5.0, 10.15, 26.85], [4.62, 3.85, 26.91], [4.95, 7.7, 43.02], [3.88, 5.62, 41.62], [6.17, 5.62, 40.25], [5.2, 7.71, 37.57], [4.11, 5.63, 36.19], [6.39, 5.63, 34.8], [5.41, 7.69, 32.12], [4.32, 5.63, 30.72], [6.67, 5.6, 29.4], [4.95, 11.86, 43.02], [3.88, 9.78, 41.62], [6.17, 9.78, 40.25], [5.2, 11.87, 37.57], [4.11, 9.79, 36.19], [6.39, 9.79, 34.8], [5.43, 11.87, 32.12], [4.37, 9.78, 30.76], [6.68, 9.78, 29.41], [1.6, 9.78, 43.02], [0.53, 7.7, 41.62], [2.82, 7.7, 40.25], [1.84, 9.79, 37.57], [0.76, 7.71, 36.19], [3.04, 7.71, 34.8], [2.06, 9.79, 32.12], [1.0, 7.7, 30.77], [3.26, 7.77, 29.34], [4.95, 3.53, 43.02], [3.88, 1.45, 41.62], [6.17, 1.45, 40.25], [5.2, 3.54, 37.57], [4.11, 1.46, 36.19], [6.39, 1.46, 34.8], [5.34, 3.56, 32.14], [4.33, 1.47, 30.76], [6.63, 1.46, 29.34], [1.6, 1.45, 43.02], [0.53, 11.86, 41.62], [2.82, 11.86, 40.25], [1.84, 1.46, 37.57], [0.76, 11.87, 36.19], [3.04, 11.87, 34.8], [2.06, 1.46, 32.16], [1.0, 11.86, 30.75], [3.32, 11.85, 29.38], [1.6, 5.62, 43.02], [0.53, 3.53, 41.62], [2.82, 3.54, 40.25], [1.84, 5.63, 37.57], [0.76, 3.55, 36.19], [3.04, 3.54, 34.8], [2.06, 5.61, 32.14], [0.95, 3.53, 30.82], [3.2, 3.53, 29.41]], "relaxed_positions_A": [[1.58, 6.9, 7.54], [1.78, 0.65, 7.54], [0.39, 9.42, 7.38], [2.98, 3.18, 7.4], [1.71, 4.81, 8.1], [1.65, 11.05, 8.1], [3.74, 10.59, 8.33], [6.33, 4.35, 8.33], [0.77, 8.1, 8.24], [2.59, 1.86, 8.25], [5.97, 2.32, 9.05], [4.08, 8.55, 9.05], [1.82, 8.75, 9.37], [1.52, 2.51, 9.37], [3.91, 1.32, 9.09], [6.14, 7.56, 9.07], [6.33, 0.09, 9.73], [3.73, 6.33, 9.73], [1.38, 5.3, 10.31], [1.97, 11.54, 10.31], [4.23, 11.78, 10.14], [5.83, 5.54, 10.14], [2.75, 5.92, 10.97], [0.6, 12.17, 10.97], [5.97, 3.35, 10.93], [4.09, 9.59, 10.93], [1.71, 9.34, 11.5], [1.65, 3.1, 11.5], [3.37, 4.61, 11.71], [6.68, 10.86, 11.7], [2.44, 7.16, 11.94], [0.92, 0.92, 11.94], [4.31, 12.09, 12.46], [5.74, 5.85, 12.46], [3.34, 2.12, 12.74], [0.01, 8.36, 12.74], [4.99, 9.9, 12.94], [5.06, 3.65, 12.94], [0.65, 3.32, 13.42], [2.7, 9.57, 13.42], [3.96, 0.81, 13.49], [6.09, 7.05, 13.49], [2.5, 7.41, 14.16], [0.85, 1.17, 14.16], [5.29, 1.43, 14.23], [4.77, 7.67, 14.23], [0.44, 6.56, 14.63], [2.91, 0.32, 14.63], [2.91, 5.28, 14.83], [0.44, 11.52, 14.83], [4.77, 10.41, 15.24], [5.29, 4.16, 15.24], [0.85, 4.43, 15.31], [2.5, 10.67, 15.31], [6.09, 11.03, 15.98], [3.96, 4.79, 15.98], [2.7, 8.52, 16.05], [0.65, 2.27, 16.05], [5.06, 1.94, 16.53], [4.99, 8.19, 16.53], [0.01, 9.72, 16.72], [3.34, 3.47, 16.72], [5.72, 12.25, 16.97], [4.33, 6.0, 16.97], [0.98, 4.72, 17.56], [2.37, 10.96, 17.56], [6.7, 7.25, 17.81], [3.36, 1.0, 17.81], [1.64, 2.53, 18.0], [1.71, 8.78, 18.0], [4.0, 8.45, 18.48], [6.06, 2.2, 18.48], [0.61, 5.93, 18.55], [2.74, 12.18, 18.55], [5.86, 0.05, 19.23], [4.2, 6.29, 19.23], [1.94, 6.56, 19.3], [1.41, 0.31, 19.3], [3.79, 11.69, 19.7], [6.27, 5.44, 19.7], [6.27, 10.4, 19.9], [3.79, 4.16, 19.9], [1.41, 3.05, 20.3], [1.94, 9.29, 20.3], [4.2, 9.55, 20.37], [5.86, 3.31, 20.37], [2.74, 3.67, 21.05], [0.61, 9.91, 21.05], [6.06, 1.16, 21.12], [4.0, 7.4, 21.12], [1.71, 7.07, 21.6], [1.64, 0.82, 21.6], [3.37, 2.36, 21.78], [6.7, 8.59, 21.79], [2.39, 4.9, 22.04], [0.95, 11.12, 22.07], [4.32, 9.81, 22.6], [5.77, 3.59, 22.62], [3.36, 12.36, 22.75], [0.1, 6.09, 22.99], [5.0, 7.61, 23.03], [5.06, 1.41, 23.04], [0.73, 1.07, 23.61], [2.64, 7.42, 23.56], [3.91, 11.05, 23.54], [6.09, 4.78, 23.66], [2.38, 5.22, 24.31], [0.76, 11.37, 24.37], [5.22, 11.71, 24.28], [4.72, 5.46, 24.27], [0.36, 4.28, 24.87], [2.85, 10.59, 24.69], [2.91, 3.15, 24.93], [0.46, 9.34, 25.41], [4.78, 8.17, 25.19], [5.3, 1.93, 25.26], [0.94, 2.05, 25.51], [2.53, 8.43, 25.46], [5.82, 8.9, 26.26], [4.03, 2.66, 26.02], [2.79, 6.37, 26.15], [0.38, 0.03, 26.19], [4.96, 12.29, 26.47], [4.86, 5.98, 26.5], [6.12, 7.67, 27.26], [3.28, 1.4, 26.73], [5.02, 10.17, 26.86], [4.62, 3.87, 26.91], [4.94, 7.69, 43.03], [3.87, 5.61, 41.63], [6.16, 5.61, 40.26], [5.19, 7.7, 37.58], [4.11, 5.62, 36.2], [6.38, 5.62, 34.81], [5.41, 7.69, 32.14], [4.33, 5.62, 30.75], [6.68, 5.59, 29.42], [4.94, 11.86, 43.03], [3.87, 9.77, 41.63], [6.16, 9.78, 40.26], [5.19, 11.87, 37.58], [4.11, 9.78, 36.2], [6.38, 9.78, 34.81], [5.41, 11.87, 32.17], [4.36, 9.79, 30.8], [6.68, 9.79, 29.44], [1.59, 9.77, 43.03], [0.52, 7.69, 41.63], [2.81, 7.69, 40.26], [1.83, 9.78, 37.58], [0.75, 7.7, 36.2], [3.03, 7.7, 34.81], [2.06, 9.79, 32.15], [1.0, 7.7, 30.81], [3.25, 7.77, 29.36], [4.94, 3.53, 43.03], [3.87, 1.45, 41.63], [6.16, 1.45, 40.26], [5.19, 3.54, 37.58], [4.11, 1.46, 36.2], [6.38, 1.46, 34.81], [5.35, 3.56, 32.17], [4.31, 1.47, 30.82], [6.59, 1.46, 29.4], [1.59, 1.45, 43.03], [0.52, 11.86, 41.63], [2.81, 11.86, 40.26], [1.83, 1.46, 37.58], [0.75, 11.87, 36.2], [3.03, 11.86, 34.81], [2.05, 1.47, 32.21], [0.99, 11.87, 30.82], [3.29, 11.86, 29.43], [1.59, 5.61, 43.03], [0.52, 3.53, 41.63], [2.81, 3.53, 40.26], [1.83, 5.62, 37.58], [0.75, 3.54, 36.2], [3.03, 3.54, 34.81], [2.08, 5.62, 32.16], [0.96, 3.54, 30.87], [3.19, 3.52, 29.45]], "largest_force_eV_per_A": 0.041}, "run_times": ["structure search with the learned potential PET-MAD and D3 (182 atoms): 754 s on 16 vCPUs (AMD EPYC).", "r²SCAN+rVV10 potentials and edges of a bulk crystal in our DFT code (32 atoms): 22 s on 16 vCPUs (Intel Xeon).", "HSE06 band edges of a bulk crystal in our DFT code (32 atoms): 7 s on 60 vCPUs (AMD EPYC).", "r²SCAN+rVV10 relaxation of a slab in our DFT code, 5 runs (54 to 182 atoms): 166 to 1,079 s each on 16 vCPUs (Intel Xeon).", "r²SCAN+rVV10 single point of a slab in our DFT code, 2 runs (182 atoms): 444 to 553 s each on 60 vCPUs (Intel Xeon).", "r²SCAN+rVV10 single point of a slab in our DFT code, 3 runs (54 to 128 atoms): 157 to 344 s each on 16 vCPUs (Intel Xeon)."]}